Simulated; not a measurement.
{"formula": "CsMnN2", "space_group": "Cmce", "property": "magnetocrystalline anisotropy and orbital moments", "method": {"name": "r²SCAN with spin–orbit coupling, in the projected form, by second variation, summed by tetrahedra, without the spins' canting", "program": "dft", "known_error": "On 20 ferromagnetic metals in our tests, given their measured structures and orders, it had the measured easy direction for 16 and the anisotropy constant within a factor of two for 10, but another order can reverse its sign. r²SCAN has no unique form for spins that can tilt. On 60 random magnets with small cells, in the DFT code but with smearing, older PAW data and coarser k-meshes, the spin–orbit part in its multicollinear form, which we trust less, differed from the projected form's by a median of 21%, and had the other sign for 6."}, "notes": ["In the calculated order, spins are opposed in all of the Mn–Mn pairs at 2.43 Å and in none at 3.40 Å. The real crystal's pattern can be another.", "The anisotropy is for 0 K, and includes the dipolar energy. We haven't tested the orbital moments against measurements.", "An element's sites are numbered as they come in the structure.", "The remaining notes are on the crystal's structure and ground state.", "r²SCAN can give a metal moments that are too large, or that the real one lacks, and can choose the wrong order."], "caution": "The crystal's structure or ground state is in some doubt; see the notes after the results.", "values": {"anisotropy_constant_MJ_per_m3": 0.056, "anisotropy_energy_meV_per_magnetic_atom": 0.026, "easy_axis": "a", "hard_axis": "c", "direction_is_clear_of_the_k_point_error": false, "orbital_moments_μB": {"spins along a": {"Mn": -0.009, "N1": 0.002, "N2": 0.0}, "spins along b": {"Mn": -0.008, "N1": 0.0, "N2": 0.004}}}, "structure": {"cell": {"a": 5.787, "b": 13.011, "c": 8.056}, "sites": [["Cs", "8f", 0, 0.1638, 0.062], ["Mn", "8f", 0, 0.0363, 0.639], ["N", "8e", 0.25, 0.4343, 0.25], ["N", "8f", 0, 0.0913, 0.436]], "relaxed_in": "r²SCAN", "starting_structure": "a guess, made by putting other elements into another crystal's structure, and relaxing or resizing it with learned potentials"}, "ground_state": {"method": "r²SCAN", "program": "dft", "energy_above_hull_meV_per_atom": 38, "magnetic_order": "antiferromagnetic"}, "notes_on_the_results": {"notes": ["Spin–orbit coupling is added to the collinear state by second variation. In r²SCAN the spin moments within atomic spheres are Mn ±1.13, N1 ±0.14 μB.", "The easiest direction comes out as a. Spins along b cost 0.0264 meV per magnetic atom more, and along c, the hardest, 0.0930. The barrier between the first two is K = 0.056 MJ/m³, to within about 0.041 from the k-points and how they are summed. K is too near its error, so which direction is easier isn't settled.", "In meV per magnetic atom, the energy along b less that along a is made of +0.0248 from spin–orbit coupling in second variation with smearing, +0.0012 from removing the smearing and +0.0004 from the dipolar fields between the atoms (without a sample's shape). Half the change in each element's spin–orbit energy is Cs −0.0012, Mn +0.0215, N +0.0050. That splits what two elements cause together equally between them, and would add up to the first part if second order were exact.", "Orbital moments are means over a site's atoms, projected on orthogonalised (Löwdin) atomic orbitals, in second variation, and positive where parallel to the atom's spin.", "The dipolar part is summed over the spin density of the run without spin–orbit coupling. It leaves out each atom's field on itself, taking an atom to be all the points that lie nearest to it. With touching spheres as the atoms, it would be −0.0010 meV per magnetic atom, in place of +0.0004.", "In its projected form, r²SCAN sees the spin density only along the direction that is being tested, so a tilt of the spins away from that direction has no exchange field. Symmetry lets the spins cant when they lie along some of these directions. The projected form leaves out the energy of that canting, which can exceed the whole anisotropy, and reverse its sign.", "The finest k-mesh has 1,296 points. The directions' energies are summed on it by tetrahedra, which have no smearing but converge more slowly with the k-mesh. The density, the spin and orbital moments and the elements' shares have a Gaussian smearing of 0.1 eV. The PAW data and the cutoff, of 561 eV, are the defaults of the DFT code.", "The remaining notes are on the crystal's structure and ground state.", "Without a U, r²SCAN may turn an insulating nitride with moments into a metal: in our tests HSE06 opened a gap of over 0.3 eV in 12 of 40 such metals."]}, "run_times": {"this_property": ["r²SCAN single point (16 atoms, 162 k-points, spin-polarised): 41 s on 8 vCPUs (Intel Xeon).", "NumPy and SciPy, dipolar sum over the spin density: 7 s on 8 vCPUs (Intel Xeon).", "r²SCAN single point with force-theorem magnetic anisotropy, continued from the converged state (16 atoms, 162 k-points, 1,296-point k-mesh for the non-self-consistent bands, spin-polarised): 8.2 min on 8 vCPUs (Intel Xeon).", "Together these used 72 vCPU-minutes."]}}